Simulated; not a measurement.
{"series": "Pairs of Li on a site of Zn with a defect on a site of Ga in crystalline InGaZnO4 with Ga and Zn ordered, at the charge 0", "what_changes": "the partner", "about": "These values are gathered from the members' own records, and the series may have further members that aren't given here. A pair of members is compared in the methods that have both. The methods disagree on it if two put it in opposite orders, each by more than any stated margin, and it's otherwise too close to tell if one is within that margin. Signs are counted likewise. A percentage is null where the mean size is within the margin. Agreement between methods doesn't show that they're right.", "quantities": [{"quantity": "the relaxation volume, in Å³", "methods_and_checks": ["Plane-wave PAW DFT, from supercells' stresses, with each method on its own lattice. Against measurements, and as a share of their mean size, HSE06 missed the volumes of 12 dopants in Si, Ge, GaAs and diamond by 20% on average, the pressure shifts of 16 levels in Si, Ge, GaAs and InP by 19%, and the traceless dipoles of 6 defects in Si and diamond by 26%, with every clear sign right. Most of those levels' shifts are largely the band's own. No other host was checked, and so no oxide or nitride."], "members": [{"member": "Si on a site of Ga", "HSE06": -4.6, "DD-r²SCAN": -4.6, "r²SCAN": -4.8, "HSEsol": -4.9}, {"member": "Sn on a site of Ga", "HSE06": 5.2, "DD-r²SCAN": 5.1, "r²SCAN": 5.3, "HSEsol": 5.0}, {"member": "Zn on a site of Ga", "HSE06": 6.1, "DD-r²SCAN": 5.1, "r²SCAN": 5.1, "HSEsol": 5.5}], "agreement": {"margin": 0.7, "all methods": {"on_each_member's_sign": {"agree": 3, "disagree": 0}, "on_each_pair's_order": {"agree": 2, "disagree": 0, "too_close_to_tell": 1}}, "DD-r²SCAN against HSE06": {"on_each_member's_sign": {"agree": 3, "disagree": 0}, "on_each_pair's_order": {"agree": 2, "disagree": 0, "too_close_to_tell": 1}, "mean_difference": -0.367, "mean_absolute_difference_as_percent_of_the_mean_size": 6.9, "mean_absolute_difference_in_changes_between_members_as_percent_of_their_mean_size": 9.3}, "r²SCAN against HSE06": {"on_each_member's_sign": {"agree": 3, "disagree": 0}, "on_each_pair's_order": {"agree": 2, "disagree": 0, "too_close_to_tell": 1}, "mean_difference": -0.367, "mean_absolute_difference_as_percent_of_the_mean_size": 8.2, "mean_absolute_difference_in_changes_between_members_as_percent_of_their_mean_size": 10.3}, "HSEsol against HSE06": {"on_each_member's_sign": {"agree": 3, "disagree": 0}, "on_each_pair's_order": {"agree": 2, "disagree": 0, "too_close_to_tell": 1}, "mean_difference": -0.367, "mean_absolute_difference_as_percent_of_the_mean_size": 6.9, "mean_absolute_difference_in_changes_between_members_as_percent_of_their_mean_size": 3.7}}}]}